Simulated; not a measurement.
{"property": "segregation of a dopant, solute or vacancy to a planar fault", "host": "Al3Sc", "host_structure": "L1₂", "fault": "coherent twin boundary on (1 1 1)", "guest": "Zr on a site of Al", "series": ["Guests on sites of Al at the coherent twin boundary on (1 1 1) in L1₂ Al3Sc"], "definition": "A segregation energy is that of the cell with the guest at a site, less that with it at the reference, 7.1 Å from the fault's middle. A negative one means that the fault binds the guest. The crystal is mirrored across the boundary.", "method": "r²SCAN, with plane waves and PAW, in a fixed periodic cell of 168 sites, in which the faults lie 16 Å apart and the guest 10.0 Å from its images. The learned potential PET-MAD, which knows no charge, relaxed 12 starts, with the guest or its neighbours pushed off each site. r²SCAN relaxed every atom, from each ideal site, keeping each start's symmetry. The plane waves faded out smoothly about a cutoff of 330 eV, with Gaussian smearing of 0.2 eV, and energies are taken to zero width. It was relaxed on 3×3×1 k-points, and its energy is on 7×7×2. The DFT code's search for lower electronic states ran on each final structure, on the coarser mesh, and included magnetic ones. PBEsol and RPBE repeated the main sites as single points on r²SCAN's structures, at 300 and 300 eV. The structures were scaled by 0.996 for PBEsol and 1.013 for RPBE, which brings the pure host to that functional's own volume. There is no spin–orbit coupling, and no vibration or temperature. Neighbours are listed out to 3.53 Å, or to 1.22 times the nearest one's distance if that is more.", "known_errors": "These segregation energies haven't been checked against measurements. Wider or longer cells, or denser k-meshes, moved the energies of ten substitutional solutes in nonmagnetic elemental metals by 0.005 eV (5%) on average, and at most by 0.02. Larger cells weren't tried in compounds. A search with three times the starts and no symmetry changed one of 13 cases drawn at random, none of them an interstitial, by over 0.01 eV. That was Ni in TiN, by 0.06, which can leave its site in several directions. A metal's expansion is an estimate, corrected by the finer mesh's stress and a guessed stiffness, and can differ by 0.05 Å from its relaxed structure's.", "segregation_energy_on_the_site_nearest_the_fault's_middle_eV": {"r2SCAN": 0.007, "PBEsol": 0.022, "RPBE": 0.039}, "agreement": "A method is within 0.01 of zero, so the sign is unsure. They span 0.032, or 141% of their mean size.", "lowest_site_near_the_fault": {"height_ang": -2.34, "segregation_energy_eV": {"r2SCAN": -0.095, "PBEsol": -0.081, "RPBE": -0.07}}, "sites": [{"height_ang": 0.0, "segregation_energy_eV": {"r2SCAN": 0.007, "PBEsol": 0.022, "RPBE": 0.039}, "r2SCAN": {"without_the_guest": {"neighbours_ang": "2 Al at 2.747, 4 Al at 2.855, 2 Sc at 2.891, 2 Sc at 2.914, 2 Al at 3.032", "bader_charge_e": -0.5}, "neighbours_ang": "2 Al at 2.849, 2 Al at 2.873, 4 Al at 2.919, 2 Sc at 2.934, 2 Sc at 2.986", "move_off_the_site_ang": 0.23, "bader_charge_e": 0.51, "moment_muB": 0.63, "segregation_on_the_coarser_mesh_eV": -0.002}}, {"height_ang": -2.34, "segregation_energy_eV": {"r2SCAN": -0.095, "PBEsol": -0.081, "RPBE": -0.07}, "r2SCAN": {"without_the_guest": {"neighbours_ang": "2 Al at 2.855, 2 Sc at 2.878, 2 Al at 2.885, 4 Al at 2.890, 2 Sc at 2.890", "bader_charge_e": -0.38}, "neighbours_ang": "2 Al at 2.847, 2 Al at 2.876, 2 Al at 2.905, 2 Al at 2.921, 1 Sc at 2.967, 2 Sc at 2.976, 1 Sc at 2.994", "move_off_the_site_ang": 0.06, "bader_charge_e": 0.52, "segregation_on_the_coarser_mesh_eV": -0.121}}, {"height_ang": -4.7, "segregation_energy_eV": {"r2SCAN": 0.018}, "r2SCAN": {"without_the_guest": {"neighbours_ang": "4 Al at 2.887, 4 Al at 2.890, 3 Sc at 2.891, 1 Sc at 2.898", "bader_charge_e": -0.42}, "neighbours_ang": "6 Al at 2.888, 2 Al at 2.897, 2 Sc at 2.978, 1 Sc at 2.989, 1 Sc at 2.999", "move_off_the_site_ang": 0.01, "bader_charge_e": 0.52, "segregation_on_the_coarser_mesh_eV": -0.006}}, {"height_ang": -7.06, "role": "the reference", "stands_at_eV": 0.0, "r2SCAN": {"without_the_guest": {"neighbours_ang": "3 Sc at 2.889, 8 Al at 2.890, 1 Sc at 2.896", "bader_charge_e": -0.42}, "neighbours_ang": "4 Al at 2.887, 4 Al at 2.896, 2 Sc at 2.977, 1 Sc at 2.986, 1 Sc at 2.995", "move_off_the_site_ang": 0.0, "bader_charge_e": 0.52}}], "change_in_the_fault's_energy_for_each_percent_of_those_sites_mJ_per_m2": {"about": "It's an estimate for dilute guests spread at random, with no segregation. One part sums the energies on the 3 atomic planes of Al nearest the fault, and is uncertain by about 0.9, from the reference alone. The other is from the fault's own stress, as each per cent changes the lattice by +0.199%, taken as alike along all axes.", "r2SCAN": -6.7, "its_parts": {"from_the_sites": -3.1, "from_the_lattice": -3.6}}, "relaxation_volume_at_the_reference_from_the_cell's_pressure_r2SCAN_ang3": 13.6, "clean_fault_r2SCAN": {"energy_mJ_per_m2": 72.7, "expansion_along_the_normal_ang": -0.05, "volume_for_each_site_ang3": 17.02}, "perfect_crystal_r2SCAN": {"space_group": "Pm-3m (221)", "unstrained_cell_to_which_the_indices_refer": {"a_ang": 4.087, "b_ang": 4.087, "c_ang": 4.087, "alpha": 90.0, "beta": 90.0, "gamma": 90.0}, "bulk_modulus_at_fixed_shape_and_sites_GPa": 94}, "structures_r2SCAN": {"about": "The atoms are those nearest the guest, in Å from it, with z along the fault's normal.", "cell_ang": [[8.669, -5.005, 0.0], [0.0, 10.01, 0.0], [0.0, 0.0, 32.951]], "at_a_height_of_0.0_ang": ["Zr 0.000 0.000 0.000", "Al 1.354 -2.507 0.000", "Al 2.848 0.080 0.000", "Al -1.518 2.440 0.000", "Al -2.872 0.094 0.000", "Al -1.558 -0.761 -2.348", "Al -1.558 -0.761 2.348", "Al -0.121 1.730 -2.348", "Al -0.121 1.730 2.348", "Sc 1.378 -0.795 -2.465", "Sc 1.378 -0.795 2.465", "Sc -1.625 -2.505 0.000", "Sc 1.357 2.660 0.000", "Al -0.121 -3.248 -2.353", "Al -0.121 -3.248 2.353", "Al 2.752 1.729 -2.353", "Al 2.752 1.729 2.353", "Al -2.989 1.726 -2.355", "Al -2.989 1.726 2.355", "Al -0.037 -4.885 0.000", "Al 4.212 2.475 0.000", "Al 2.794 -3.279 -2.361", "Al 4.236 -0.780 -2.361", "Al 4.236 -0.780 2.361", "Al 2.794 -3.279 2.361", "Sc 4.259 -2.459 0.000", "Al -0.141 -1.598 -4.740", "Al -0.141 -1.598 4.740", "Al 1.314 0.921 -4.740", "Al 1.314 0.921 4.740"], "at_the_reference": ["Zr 0.000 0.000 0.000", "Al -1.438 -2.503 0.002", "Al -2.887 0.006 0.002", "Al 2.887 -0.009 0.004", "Al 1.436 2.505 0.004", "Al 1.443 -0.836 -2.366", "Al -0.002 1.668 -2.366", "Al -0.004 -1.669 2.369", "Al -1.447 0.830 2.369", "Sc 1.487 -2.579 -0.001", "Sc -1.490 2.577 -0.001", "Sc -1.491 -0.861 -2.439", "Sc 1.490 0.860 2.452", "Al 2.867 1.656 -2.352", "Al -2.872 -1.658 2.359", "Al 2.867 -1.667 2.371", "Al 0.004 -3.319 -2.367", "Al -0.010 3.316 2.371", "Al -2.872 1.663 -2.367", "Sc 4.334 2.502 0.001", "Al 4.333 -2.506 0.002", "Al -0.004 5.006 0.002", "Al 1.432 -4.176 2.385", "Al 2.900 -3.332 -2.381", "Al -2.901 3.328 2.385", "Al -1.436 4.177 -2.381", "Al 1.426 -0.846 4.743", "Al -0.019 1.658 4.743", "Al 0.015 -1.662 -4.747", "Al -1.432 0.845 -4.747"]}, "run_times": ["r²SCAN relaxation of the perfect crystal, in the DFT code (4 atoms): 14 s on 8 vCPUs (AMD EPYC).", "a search of a boundary's structures on the learned potential PET-MAD (56 atoms): 54 s on 16 vCPUs (AMD EPYC).", "r²SCAN relaxation of a fault, with single points of it and of the perfect crystal, in the DFT code (56 atoms): 358 s on 16 vCPUs (AMD EPYC).", "a search of a guest's sites and forms on the learned potential PET-MAD (168 atoms): 61 s on 16 vCPUs (Intel Xeon).", "r²SCAN runs of the wide cell without a guest, in the DFT code, 2 runs (168 atoms): 94 to 114 s each on 16 vCPUs (AMD EPYC, Intel Xeon 6975P-C).", "r²SCAN relaxation and single point of a guest at one site, in the DFT code, 4 runs (168 atoms): 666 to 1,186 s each on 32 vCPUs (AMD EPYC, AMD EPYC 9755, Intel Xeon).", "PBEsol search for the perfect crystal's volume, in the DFT code (4 atoms): 5 s on 8 vCPUs (AMD EPYC).", "PBEsol single points on r²SCAN's structures, in the DFT code, 3 runs (168 atoms): 329 to 457 s each on 16 vCPUs (Intel Xeon, Intel Xeon 6975P-C).", "RPBE search for the perfect crystal's volume, in the DFT code (4 atoms): 6 s on 8 vCPUs (AMD EPYC).", "RPBE single points on r²SCAN's structures, in the DFT code, 3 runs (168 atoms): 416 to 633 s each on 16 vCPUs (Intel Xeon 6975P-C)."]}